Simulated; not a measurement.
{"property": "the segregation of a surface solute to a step, and its effect on the step's energy", "crystal": "fcc Cu", "terrace": "(111)", "step": "the B step (close-packed, with a triangular microfacet)", "guest": "Al", "series": ["Solutes at the B step (close-packed, with a triangular microfacet) on Cu(111), by the guest", "Al as a solute at steps, by the surface and its step"], "method": "Plane-wave PAW DFT in VASP 6.6.1, in r²SCAN+rVV10, PBEsol and RPBE, with the datasets Al and Cu (made for PBE), a cutoff of 400 eV and 0.3 eV of first-order Methfessel–Paxton smearing, from which the energies are extrapolated to none. In rVV10, b is 11.95. PBEsol relaxed the atoms, keeping their symmetry, until no force passed 0.019 eV/Å, with rough real-space projectors and 8 k-points in the whole zone. Each method's energy is a single point on that structure, stretched to the method's own bulk lattice, on 40 k-points in PBEsol and as dense a mesh in the others. The runs have no spin. There is no spin–orbit, zero-point or thermal term. No reconstruction was tried, though some real faces and edges have one. The slab is a (332) vicinal face of 81 atoms, about 5 layers thick with its lowest 39 atoms held, whose terraces are 11.7 Å wide. It has one guest in each 7.6 Å along the steps. The k-mesh is about 1.4 times as dense each way as our usual one. All sites share that cell and k-mesh, and the single points have a dipole correction.", "definitions": "The guest took the place of one Cu atom in the top layer: in the terrace's middle, in the step's edge, or in its foot, which is the lower terrace's first bare row. It was also added against the step, where the next row would begin, and in each sort of hollow in the terrace's middle. Those slabs have one more Cu atom, which is counted at the bulk metal's energy, as if it came from a kink. Deeper sites, kinks and pairs of guests weren't tried, and any of them may lie lower. The binding is the lowest energy in the terrace's middle less the lowest at the step, so a positive one means that the guest gathers at steps. The ratio of occupancies is the Boltzmann factor of that alone, for dilute guests in equilibrium. The change in the step's energy is for moving one guest from the terraces to each 7.6 Å of step. Distances are PBEsol's, with the edge and the terrace's plane taken at the unrelaxed sites, and neighbours' coordinates are along the step, across it towards the lower terrace, and up from the terrace. A change in the work function is from the clean slab's, is converged only to about 0.04 eV, and is left out where a run's density hadn't settled enough for that.", "known_errors": "This method missed our check against 30 observations of whether a guest gathers at steps, which asked it to beat always guessing steps. The sign of r²SCAN+rVV10's binding was right in 27 of the 29 that it was run on, and PBEsol's and RPBE's in 28 of 30, exactly as many as by that guess. Every wrong sign was that of a binding within about 0.06 eV of zero, and r²SCAN+rVV10's for Fe in Pt compared unlike magnetic states. The test is weak: only two of the observed guests stay on terraces, several were seen as rows and not as single atoms, and it doesn't test the binding's size. Those counts are for our usual k-mesh. On a denser one, r²SCAN+rVV10's binding of S on Cu(100) goes from just under zero to 0.02 eV, which makes that sign wrong too. The cell's size is the largest numerical error that we found. In PBEsol tests of guests on Cu, Mo and Ru, terraces about 1.5 times as wide moved the binding by 0.01 to 0.12 eV, which is 5 to 40% of those over 0.1 eV. From five to seven layers, that of Cu in Mo ranged from 0.30 to 0.35 eV. From five to eight, that of In in Cu fell from 0.13 to 0.09 eV, though on a denser k-mesh only from 0.11 to 0.10. Denser meshes moved four guests' bindings by at most 0.02 eV (17%), but that of S on a thinner slab of Cu(100) from 0.03 to 0.06 eV. For 40 guests on Cu and Ag that we chose for their sensitivity to the mesh, one 1.4 times as dense each way as our usual one moved the bindings by a median of 0.03 eV and by at most 0.05 eV, and those over 0.1 eV by 4 to 30%. On Al, a mesh 1.7 times as dense each way as our usual one moved them by up to 0.05 eV, which took that of Ag from 0.25 to 0.20 eV (20%). Relaxing in each method moved those of In and O on Cu, which have no spin, by under 0.01 eV (5%). In r²SCAN+rVV10 it lowered that of Mo in Cu, whose moment differs between methods, by 0.03 eV (19%). Randomly moved starts found no lower site in four cases.", "binding_to_the_step_eV": {"r²SCAN+rVV10": -0.09, "PBEsol": -0.09, "RPBE": -0.04}, "agreement": "Its sign is too close to tell in at least one method, which is within 0.05 eV of zero.", "energies_relative_to_that_in_the_terrace_eV": {"in the edge": {"r²SCAN+rVV10": 0.09, "PBEsol": 0.09, "RPBE": 0.16}, "in the foot": {"r²SCAN+rVV10": 0.16, "PBEsol": 0.13, "RPBE": 0.04}, "added against the step": {"r²SCAN+rVV10": 0.54, "PBEsol": 0.53, "RPBE": 0.59}, "added on the terrace": {"r²SCAN+rVV10": 1.34, "PBEsol": 1.34, "RPBE": 1.27}}, "lowest_at_the_step": {"r²SCAN+rVV10": "in the edge", "PBEsol": "in the edge, or in the foot, within 0.05 eV", "RPBE": "in the foot"}, "check_of_the_k_mesh": "On the relaxations' mesh, which is about 2.1 times as coarse each way, PBEsol's binding changes by -78 meV (85%), and its energies relative to the terrace by up to 122 meV.", "log10_of_the_ratio_of_the_best_step_site's_occupancy_to_the_best_terrace_site's": {"25 °C": {"r²SCAN+rVV10": -1.6, "PBEsol": -1.6, "RPBE": -0.6}, "200 °C": {"r²SCAN+rVV10": -1.0, "PBEsol": -1.0, "RPBE": -0.4}, "400 °C": {"r²SCAN+rVV10": -0.7, "PBEsol": -0.7, "RPBE": -0.3}}, "change_in_the_step's_energy_at_this_coverage_meV_per_ang": {"r²SCAN+rVV10": 12, "PBEsol": 12, "RPBE": 5}, "clean_step_energy_from_thicker_slabs_meV_per_ang": {"r²SCAN+rVV10": 125, "PBEsol": 119, "RPBE": 84}, "sites": [{"site": 1, "place": "in the terrace", "nearest_atoms": "6 Cu of the terrace at 2.51 to 2.53 Å and 3 Cu beneath the surface at 2.63 to 2.64 Å", "above_the_terrace's_plane_ang": 0.11, "energy_relative_to_that_in_the_terrace_eV": {"r²SCAN+rVV10": 0.0, "PBEsol": 0.0, "RPBE": 0.0}, "neighbours_from_the_guest_ang": ["Cu 1.26 -2.17 -0.11", "Cu -1.26 -2.17 -0.11", "Cu 1.26 2.17 -0.15", "Cu -1.26 2.17 -0.15", "Cu 2.53 0.00 -0.14", "Cu -2.53 0.00 -0.14", "Cu 1.26 0.70 -2.20", "Cu -1.26 0.70 -2.20", "Cu 0.00 -1.48 -2.18"]}, {"site": 2, "place": "in the edge", "nearest_atoms": "2 Cu of the foot at 2.51 Å, 2 Cu of the terrace at 2.51 Å, 1 Cu beneath the surface at 2.52 Å and 2 Cu of the edge at 2.52 Å", "beyond_the_edge_ang": -0.06, "above_the_edge_ang": -0.07, "energy_relative_to_that_in_the_terrace_eV": {"r²SCAN+rVV10": 0.09, "PBEsol": 0.09, "RPBE": 0.16}, "change_in_the_work_function_eV": {"PBEsol": -0.02}, "neighbours_from_the_guest_ang": ["Cu -1.26 0.85 -2.00", "Cu 1.26 0.85 -2.00", "Cu -1.26 -2.17 0.00", "Cu 1.26 -2.17 0.00", "Cu 0.00 -1.41 -2.09", "Cu 2.52 -0.03 -0.06", "Cu -2.52 -0.03 -0.06"]}, {"site": 3, "place": "in the foot", "nearest_atoms": "2 Cu of the edge at 2.49 Å, 2 Cu of the terrace at 2.50 Å, 2 Cu of the foot at 2.53 Å and 5 Cu beneath the surface at 2.54 to 2.62 Å", "beyond_the_edge_ang": 0.83, "above_the_edge_ang": -2.02, "energy_relative_to_that_in_the_terrace_eV": {"r²SCAN+rVV10": 0.16, "PBEsol": 0.13, "RPBE": 0.04}, "change_in_the_work_function_eV": {"PBEsol": 0.02}, "neighbours_from_the_guest_ang": ["Cu 1.27 -0.95 1.92", "Cu -1.27 -0.95 1.92", "Cu 1.27 2.16 -0.06", "Cu -1.27 2.16 -0.06", "Cu 2.53 -0.02 -0.02", "Cu -2.53 -0.02 -0.02", "Cu 1.27 0.63 -2.11", "Cu -1.27 0.63 -2.11", "Cu 0.00 -1.55 -2.11", "Cu 1.27 -2.29 -0.10", "Cu -1.27 -2.29 -0.10"]}, {"site": 4, "place": "added against the step", "nearest_atoms": "1 Cu of the foot at 2.43 Å, 2 Cu of the terrace at 2.46 Å and 2 Cu of the edge at 2.49 Å", "beyond_the_edge_ang": 2.09, "above_the_edge_ang": -0.14, "energy_relative_to_that_in_the_terrace_eV": {"r²SCAN+rVV10": 0.54, "PBEsol": 0.53, "RPBE": 0.59}, "neighbours_from_the_guest_ang": ["Cu 0.00 -1.36 -2.02", "Cu -1.27 0.89 -1.92", "Cu 1.27 0.89 -1.92", "Cu -1.25 -2.15 0.06", "Cu 1.25 -2.15 0.06"]}, {"site": 5, "place": "added on the terrace, in an hcp hollow", "nearest_atoms": "3 Cu of the terrace at 2.37 to 2.44 Å", "above_the_terrace's_plane_ang": 1.81, "energy_relative_to_that_in_the_terrace_eV": {"r²SCAN+rVV10": 1.34, "PBEsol": 1.34, "RPBE": 1.27}, "change_in_the_work_function_eV": {"PBEsol": -0.31}, "neighbours_from_the_guest_ang": ["Cu -1.32 -0.61 -1.88", "Cu 1.32 -0.61 -1.88", "Cu 0.00 1.60 -1.84", "Cu 0.00 -2.73 -1.75"]}, {"site": 6, "place": "added on the terrace, in an fcc hollow", "nearest_atoms": "3 Cu of the terrace at 2.39 to 2.41 Å", "above_the_terrace's_plane_ang": 1.8, "energy_above_this_place's_lowest_in_the_relaxations_eV": {"PBEsol": 0.01}}], "clean_slab_in_PBEsol": {"work_function_eV": 4.75, "atom_of_the_terrace": {"neighbours_within_3.0_ang": 9, "filled_d_states'_centre_relative_to_the_Fermi_level_eV": -2.59}, "atom_of_the_foot": {"neighbours_within_3.0_ang": 11, "filled_d_states'_centre_relative_to_the_Fermi_level_eV": -2.82}, "atom_of_the_edge": {"neighbours_within_3.0_ang": 7, "filled_d_states'_centre_relative_to_the_Fermi_level_eV": -2.44}}, "bulk_lattices_ang": {"r²SCAN+rVV10": {"a": 3.571}, "PBEsol": {"a": 3.57}, "RPBE": {"a": 3.677}}, "run_times": ["r²SCAN+rVV10 fit of a bulk lattice, in VASP (1 atoms): 269 s on 16 vCPUs (AMD EPYC).", "PBEsol fit of a bulk lattice, in VASP (1 atoms): 50 s on 16 vCPUs (AMD EPYC).", "RPBE fit of a bulk lattice, in VASP (1 atoms): 55 s on 16 vCPUs (AMD EPYC).", "PBEsol relaxation of a slab, in VASP (27 atoms): 444 s on 16 vCPUs (AMD EPYC).", "PBEsol relaxation of a slab, in VASP, 6 runs (81 to 82 atoms): 634 to 1,332 s each on 32 vCPUs (AMD EPYC).", "PBEsol single point of a slab, in VASP, 6 runs (81 to 82 atoms): 847 to 2,344 s each on 32 vCPUs (AMD EPYC, Intel Xeon).", "r²SCAN+rVV10 single point of a slab, in VASP, 5 runs (81 to 82 atoms): 1,835 to 4,863 s each on 32 vCPUs (AMD EPYC, Intel Xeon).", "RPBE single point of a slab, in VASP, 5 runs (81 to 82 atoms): 1,168 to 1,877 s each on 32 vCPUs (AMD EPYC, Intel Xeon)."]}